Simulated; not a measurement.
{"property": "segregation of a dopant, solute or vacancy to a planar fault", "host": "Rh", "host_structure": "fcc", "fault": "top of the slip by 1/6[1 1 -2] on (1 1 1)", "guest": "a vacancy of Rh", "series": ["Guests on sites of Rh at the top of the slip by 1/6[1 1 -2] on (1 1 1) in fcc Rh"], "definition": "A segregation energy is that of the cell with the guest at a site, less that with it at the reference, 9.9 Å from the fault's middle. A negative one means that the fault binds the guest. The crystal has slipped by 0.56 of the vector, where its energy is highest, so a negative one lowers the barrier to slip.", "method": "r²SCAN, with plane waves and PAW, in a fixed periodic cell of 120 sites, in which the faults lie 22 Å apart and the guest 9.3 Å from its images. The learned potential PET-MAD, which knows no charge, relaxed 15 starts, with the guest or its neighbours pushed off each site. r²SCAN relaxed every atom, from each ideal site, keeping each start's symmetry, with each atomic plane's centre held sideways. The plane waves faded out smoothly about a cutoff of 450 eV, with Gaussian smearing of 0.2 eV, and energies are taken to zero width. It was relaxed on 4×4×1 k-points, and its energy is on 7×7×2. The DFT code's search for lower electronic states ran on each final structure, on the coarser mesh, and included magnetic ones. PBEsol and RPBE repeated the main sites as single points on r²SCAN's structures, at 360 and 360 eV. The structures were scaled by 0.995 for PBEsol and 1.014 for RPBE, which brings the pure host to that functional's own volume. There is no spin–orbit coupling, and no vibration or temperature. Neighbours are listed out to 3.28 Å, or to 1.22 times the nearest one's distance if that is more.", "known_errors": "These segregation energies haven't been checked against measurements. Wider or longer cells, or denser k-meshes, moved the energies of ten substitutional solutes in nonmagnetic elemental metals by 0.005 eV (5%) on average, and at most by 0.02. Larger cells weren't tried in compounds. A search with three times the starts and no symmetry changed one of 13 cases drawn at random, none of them an interstitial, by over 0.01 eV. That was Ni in TiN, by 0.06, which can leave its site in several directions. A metal's expansion is an estimate, corrected by the finer mesh's stress and a guessed stiffness, and can differ by 0.05 Å from its relaxed structure's.", "segregation_energy_on_the_site_nearest_the_fault's_middle_eV": {"r2SCAN": -0.133, "PBEsol": -0.162, "RPBE": -0.139}, "agreement": "The methods agree on the sign. They span 0.029, or 20% of their mean size.", "sites": [{"height_ang": -1.14, "segregation_energy_eV": {"r2SCAN": -0.133, "PBEsol": -0.162, "RPBE": -0.139}, "r2SCAN": {"without_the_guest": {"neighbours_ang": "2 Rh at 2.649, 3 Rh at 2.680, 6 Rh at 2.688, 1 Rh at 3.193", "bader_charge_e": -0.01}, "neighbours_ang": "2 Rh at 2.583, 4 Rh at 2.625, 2 Rh at 2.633, 1 Rh at 2.658, 2 Rh at 2.681, 1 Rh at 3.173", "segregation_on_the_coarser_mesh_eV": -0.14}}, {"height_ang": -3.32, "segregation_energy_eV": {"r2SCAN": -0.077, "PBEsol": -0.061, "RPBE": -0.061}, "r2SCAN": {"without_the_guest": {"neighbours_ang": "3 Rh at 2.680, 9 Rh at 2.687", "bader_charge_e": 0.01}, "neighbours_ang": "3 Rh at 2.617, 6 Rh at 2.638, 3 Rh at 2.647", "segregation_on_the_coarser_mesh_eV": -0.086}}, {"height_ang": -5.52, "segregation_energy_eV": {"r2SCAN": 0.026}, "r2SCAN": {"without_the_guest": {"neighbours_ang": "12 Rh at 2.687", "bader_charge_e": 0.0}, "neighbours_ang": "7 Rh at 2.640, 2 Rh at 2.644, 3 Rh at 2.651", "segregation_on_the_coarser_mesh_eV": 0.027}}, {"height_ang": -7.71, "segregation_energy_eV": {"r2SCAN": 0.01}, "r2SCAN": {"without_the_guest": {"neighbours_ang": "12 Rh at 2.688", "bader_charge_e": 0.0}, "neighbours_ang": "6 Rh at 2.641, 5 Rh at 2.649, 1 Rh at 2.653", "segregation_on_the_coarser_mesh_eV": 0.011}}, {"height_ang": -9.91, "role": "the reference", "stands_at_eV": 0.0, "r2SCAN": {"without_the_guest": {"neighbours_ang": "12 Rh at 2.688", "bader_charge_e": 0.0}, "neighbours_ang": "6 Rh at 2.640, 6 Rh at 2.649"}}], "relaxation_volume_at_the_reference_from_the_cell's_pressure_r2SCAN_ang3": -5.0, "clean_fault_r2SCAN": {"energy_mJ_per_m2": 496, "expansion_along_the_normal_ang": 0.06, "volume_for_each_site_ang3": 13.77}, "perfect_crystal_r2SCAN": {"space_group": "Fm-3m (225)", "unstrained_cell_to_which_the_indices_refer": {"a_ang": 3.801, "b_ang": 3.801, "c_ang": 3.801, "alpha": 90.0, "beta": 90.0, "gamma": 90.0}, "bulk_modulus_at_fixed_shape_and_sites_GPa": 281}, "structures_r2SCAN": {"about": "The atoms are those nearest the guest, in Å from it, with z along the fault's normal.", "cell_ang": [[8.063, -4.655, 0.0], [0.0, 9.311, 0.0], [-0.591, 1.21, 22.007]], "at_a_height_of_-1.14_ang": ["Rh -0.577 1.191 2.218", "Rh 0.742 -1.096 2.218", "Rh -1.306 -2.275 -0.002", "Rh -2.623 0.006 -0.004", "Rh -0.003 1.523 -2.140", "Rh 1.318 -0.764 -2.140", "Rh 2.632 -0.009 0.014", "Rh 1.308 2.284 0.013", "Rh -1.326 -0.765 -2.174", "Rh -1.348 2.318 -0.016", "Rh 1.333 -2.327 -0.015", "Rh -1.928 -1.113 2.262", "Rh 2.093 1.208 2.272", "Rh 2.673 1.543 -2.158", "Rh 0.003 -3.091 -2.170", "Rh -2.676 1.548 -2.170", "Rh -0.591 -3.441 2.267", "Rh -3.277 1.209 2.266", "Rh 0.749 3.536 2.270", "Rh 3.436 -1.119 2.271", "Rh -0.591 -0.340 4.433", "Rh -1.933 3.535 2.270", "Rh 2.097 -3.442 2.271", "Rh 1.343 0.775 -4.364", "Rh -1.342 0.776 -4.367", "Rh 0.001 -1.550 -4.367", "Rh -2.687 -3.094 -2.168", "Rh 4.027 -0.776 -2.165", "Rh 2.693 -3.102 -2.173", "Rh -1.339 3.883 -2.174"], "at_the_reference": ["Rh 1.320 2.285 0.000", "Rh -1.320 -2.286 0.000", "Rh -1.321 2.287 0.000", "Rh 2.641 0.000 0.000", "Rh 1.320 -2.287 0.001", "Rh -2.642 0.000 0.000", "Rh 1.323 -0.763 -2.163", "Rh 0.000 1.528 -2.163", "Rh -1.324 -0.765 -2.164", "Rh 1.324 0.765 2.165", "Rh 0.000 -1.528 2.165", "Rh -1.324 0.764 2.165", "Rh 2.677 1.545 -2.179", "Rh 0.000 -3.091 -2.180", "Rh 2.676 -1.546 2.181", "Rh -2.676 1.545 -2.180", "Rh -2.677 -1.546 2.180", "Rh -0.001 3.091 2.180", "Rh 1.341 0.774 -4.383", "Rh -1.342 0.774 -4.383", "Rh 0.000 -1.549 -4.383", "Rh 0.000 1.549 4.384", "Rh 2.690 3.099 2.187", "Rh 4.030 -0.780 -2.185", "Rh -2.690 -3.100 -2.186", "Rh -1.341 -0.774 4.385", "Rh 1.342 -0.775 4.384", "Rh 2.690 -3.100 -2.185", "Rh -4.030 0.780 2.185", "Rh -2.691 3.099 2.186"]}, "run_times": ["r²SCAN relaxation of the perfect crystal, in the DFT code (1 atoms): 13 s on 8 vCPUs (AMD EPYC).", "r²SCAN single points of the perfect crystal, in the DFT code (10 atoms): 175 s on 8 vCPUs (AMD EPYC).", "r²SCAN relaxations and single points along a slip, in the DFT code, 2 runs (10 atoms): 179 to 1,861 s each on 16 vCPUs (AMD EPYC).", "a search of a guest's sites and forms on the learned potential PET-MAD (120 atoms): 33 s on 16 vCPUs (AMD EPYC).", "r²SCAN runs of the wide cell without a guest, in the DFT code, 2 runs (120 atoms): 318 to 1,125 s each on 16 vCPUs (AMD EPYC).", "r²SCAN relaxation and single point of a guest at one site, in the DFT code, 5 runs (119 atoms): 2,353 to 5,392 s each on 16 vCPUs (Intel Xeon).", "PBEsol search for the perfect crystal's volume, in the DFT code (1 atoms): 7 s on 8 vCPUs (AMD EPYC).", "PBEsol single points on r²SCAN's structures, in the DFT code, 3 runs (119 atoms): 1,450 to 2,567 s each on 16 vCPUs (Intel Xeon).", "RPBE search for the perfect crystal's volume, in the DFT code (1 atoms): 8 s on 8 vCPUs (AMD EPYC).", "RPBE single points on r²SCAN's structures, in the DFT code, 3 runs (119 atoms): 1,365 to 3,052 s each on 16 vCPUs (Intel Xeon)."]}